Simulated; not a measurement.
{"property": "segregation of a dopant, solute or vacancy to a planar fault", "host": "Ge", "host_structure": "diamond-cubic", "fault": "extrinsic stacking fault on (1 1 1)", "guest": "interstitial Au, at a charge of +1", "series": ["Interstitials at the extrinsic stacking fault on (1 1 1) in diamond-cubic Ge"], "definition": "A segregation energy is that of the cell with the guest at a site, less that with it at the reference, 9.9 Å from the fault's middle. A negative one means that the fault binds the guest. The cell has a uniform background of opposite charge, and no free carriers. The record is for this charge alone, which needn't be the stable one.", "method": "r²SCAN in VASP 6.6.1, with plane waves and PAW, in a fixed periodic cell of 168 sites, in which the faults lie 23 Å apart and the guest 13.9 Å from its images. The learned potential PET-MAD, which knows no charge, relaxed 16 starts, in the empty spheres and bonds near the fault and far from it. r²SCAN relaxed every atom from 15 starts, among them the potential's lowest forms, shaken and without symmetry. It took the PAW files Ge and Au, and our own optimiser moved the atoms. Any Bader charges are critic2's, on VASP's grid, and any moments are within the PAW spheres. The plane waves had a cutoff of 350 eV, with Gaussian smearing of 0.01 eV, and energies are taken to zero width. The k-mesh was 2×2×1, shifted off Γ. Each final structure was run with and without spin, unless it had closed shells and a gap of over 0.4 eV, and the lower state kept. HSE06 and PBEsol repeated the main sites as single points on r²SCAN's structures, at 350 and 350 eV. The structures were scaled by 1.004 for PBEsol, which brings the pure host to that functional's own volume. HSE06 began from r²SCAN's spin, at the one k-point (¼, ¼, ¼) and with a coarser grid for the orbitals, and its energies add r²SCAN's change from those to its own mesh and grid. There is no spin–orbit coupling, and no vibration or temperature. Neighbours are listed out to 3.00 Å, or to 1.22 times the nearest one's distance if that is more. The clean fault's and the perfect crystal's values are from smaller cells, with their own meshes and cutoffs. VASP's warning BRMIX is harmless where it comes from starting a charged cell with neutral atoms' densities.", "known_errors": "No segregation energy has been checked against a measurement. Wider or longer cells moved ten guests' energies by 0.003 eV (3%) on average, and at most by 0.019. A search with about three times the starts, and harder shakes, changed one of 32 cases drawn at random by over 0.01 eV: an interstitial H, by 0.08. None of those guests had a lone pair. Any checks and tests that are quoted were made in another program, our DFT code, on like cells. On 33 cases in semiconductors, the two programs' segregation energies differed on average by 0.005 eV (2%) in r²SCAN and 0.004 (2%) in HSE06, and at most by 0.04 of 1.5 eV.", "segregation_energy_on_the_lowest_site_found_in_or_beside_the_fault_eV": {"r2SCAN": -0.129, "HSE06": -0.113, "PBEsol": -0.114}, "agreement": "The methods agree on the sign. They span 0.016, or 13% of their mean size.", "sites": [{"height_ang": 0.0, "segregation_energy_eV": {"r2SCAN": -0.071}, "r2SCAN": {"neighbours_ang": "5 Ge at 2.548, 1 Ge at 2.551", "bader_charge_e": -0.4, "gap_on_a_mesh_that_misses_the_band_edges_eV": 0.83}}, {"height_ang": 0.0, "segregation_energy_eV": {"r2SCAN": -0.066}, "r2SCAN": {"neighbours_ang": "6 Ge at 2.548", "bader_charge_e": -0.4, "gap_on_a_mesh_that_misses_the_band_edges_eV": 0.78}}, {"height_ang": -1.69, "segregation_energy_eV": {"r2SCAN": -0.129, "HSE06": -0.113, "PBEsol": -0.114}, "r2SCAN": {"neighbours_ang": "1 Ge at 2.536, 3 Ge at 2.544, 2 Ge at 2.551", "bader_charge_e": -0.4, "gap_on_a_mesh_that_misses_the_band_edges_eV": 0.71}}, {"height_ang": -3.29, "segregation_energy_eV": {"r2SCAN": -0.024}, "r2SCAN": {"neighbours_ang": "4 Ge at 2.532, 1 Ge at 2.586, 1 Ge at 2.591", "bader_charge_e": -0.5, "gap_on_a_mesh_that_misses_the_band_edges_eV": 0.74}}, {"height_ang": -3.29, "segregation_energy_eV": {"r2SCAN": 0.049}, "r2SCAN": {"neighbours_ang": "3 Ge at 2.691, 3 Ge at 2.693, 3 Ge at 3.173, 3 Ge at 3.179", "bader_charge_e": -0.2, "gap_on_a_mesh_that_misses_the_band_edges_eV": 0.26}}, {"height_ang": -4.86, "segregation_energy_eV": {"r2SCAN": -0.118}, "r2SCAN": {"neighbours_ang": "2 Ge at 2.537, 2 Ge at 2.545, 2 Ge at 2.555", "bader_charge_e": -0.4, "gap_on_a_mesh_that_misses_the_band_edges_eV": 0.71}}, {"height_ang": -9.86, "role": "the reference", "stands_at_eV": 0.0, "r2SCAN": {"neighbours_ang": "2 Ge at 2.543, 4 Ge at 2.550", "bader_charge_e": -0.4, "gap_on_a_mesh_that_misses_the_band_edges_eV": 0.79}}, {"height_ang": -10.22, "segregation_energy_eV": {"r2SCAN": 0.255}, "r2SCAN": {"neighbours_ang": "1 Ge at 2.579, 2 Ge at 2.601, 1 Ge at 2.631, 2 Ge at 2.852, 1 Ge at 2.900, 1 Ge at 2.908, 2 Ge at 2.954", "bader_charge_e": -0.3, "gap_on_a_mesh_that_misses_the_band_edges_eV": 0.52}}, {"height_ang": -11.5, "segregation_energy_eV": {"r2SCAN": 0.021}, "r2SCAN": {"neighbours_ang": "4 Ge at 2.543, 2 Ge at 2.548", "bader_charge_e": -0.4, "gap_on_a_mesh_that_misses_the_band_edges_eV": 0.79}}], "clean_fault_r2SCAN": {"energy_mJ_per_m2": 71.8, "expansion_along_the_normal_ang": 0.043, "volume_for_each_site_ang3": 22.95}, "perfect_crystal_r2SCAN": {"space_group": "Fd-3m (227)", "unstrained_cell_to_which_the_indices_refer": {"a_ang": 5.68, "b_ang": 5.68, "c_ang": 5.68, "alpha": 90.0, "beta": 90.0, "gamma": 90.0}, "bulk_modulus_at_fixed_shape_and_sites_GPa": 73, "unstrained_gap_on_its_own_denser_mesh_eV": 0.37}, "structures_r2SCAN": {"about": "The atoms are those nearest the guest, in Å from it, with z along the fault's normal.", "cell_ang": [[12.049, -6.957, 0.0], [0.0, 13.913, 0.0], [0.0, 0.0, 22.998]], "at_a_height_of_-1.69_ang": ["Au 0.000 0.000 0.000", "Ge 2.171 1.248 -0.399", "Ge -2.171 1.260 -0.397", "Ge 0.009 -2.513 -0.395", "Ge -2.160 -1.253 0.494", "Ge -0.006 2.503 0.492", "Ge 2.165 -1.260 0.491", "Ge 0.002 -0.001 3.706", "Ge -2.036 1.175 -2.865", "Ge 0.003 -2.355 -2.864", "Ge 2.040 1.174 -2.867", "Ge 0.001 2.347 2.941", "Ge -2.031 -1.175 2.943", "Ge 2.035 -1.176 2.941", "Ge -2.002 -1.159 -3.658", "Ge 0.001 2.311 -3.659", "Ge 2.005 -1.160 -3.659"], "at_the_reference": ["Au 0.000 0.000 0.000", "Ge -2.168 0.010 -1.328", "Ge -2.168 -0.016 1.333", "Ge 2.177 -0.015 1.325", "Ge 0.009 1.248 -2.223", "Ge 0.006 -1.253 2.221", "Ge 2.178 0.012 -1.329", "Ge 0.006 3.425 1.217", "Ge 0.005 -3.430 -1.217", "Ge -2.030 2.323 2.076", "Ge -2.031 -2.327 -2.077", "Ge 2.042 2.322 2.075", "Ge 0.006 3.508 -1.253", "Ge 2.041 -2.326 -2.076", "Ge 0.005 -3.512 1.253"]}, "run_times": ["r²SCAN relaxation of the perfect crystal, in VASP (2 atoms): 169 s on 16 vCPUs (AMD EPYC).", "r²SCAN relaxation of a fault, with single points of it and of the perfect crystal, in VASP (14 atoms): 325 s on 32 vCPUs (AMD EPYC).", "a search of a guest's sites and forms on the learned potential PET-MAD (168 atoms): 181 s on 16 vCPUs (AMD EPYC).", "r²SCAN runs of the wide cell without a guest, in VASP, 2 runs (168 atoms): 316 to 1,621 s each on 32 vCPUs (AMD EPYC, Intel Xeon).", "r²SCAN relaxation and single point of a guest at one site, in VASP, 15 runs (169 atoms): 1,282 to 5,955 s each on 32 vCPUs (AMD EPYC, Intel Xeon).", "HSE06 single points on r²SCAN's structures, in VASP, 2 runs (169 atoms): 1,688 to 2,152 s each on 32 vCPUs (AMD EPYC).", "PBEsol search for the perfect crystal's volume, in VASP (2 atoms): 15 s on 16 vCPUs (AMD EPYC).", "PBEsol single points on r²SCAN's structures, in VASP, 2 runs (169 atoms): 223 to 275 s each on 32 vCPUs (AMD EPYC)."]}